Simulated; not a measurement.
{"reaction": "BCl3 + H → BCl2 + HCl", "what": "Abstraction in the gas: H takes Cl from B.", "about": "One reaction of two uncharged molecules in the gas. The first is a precursor for atomic layer or chemical vapour deposition, a fragment of one or the product of its earlier exchanges, and the other a co-reactant, etchant, by-product or radical that it may meet. Such reactions run where doses overlap, and are only analogues of those on a surface. The reaction was listed by rule, so the same pair may react faster in another way, and its molecules may never have been made. Each is taken as a monomer, though some, such as BH3 and many of Al's, dimerise. Formulas show which atoms are joined, and no multiple bonds.", "method": {"program": "PySCF 2.15.1, in Gaussian basis sets with density fitting. Elements beyond Kr have scalar-relativistic core potentials, and lighter ones no relativity.", "search": "The learned potential OrbMol-v2 searched each molecule's shapes, conformers and spins. It sought the path from random guesses with the bonds half made, and by drawing the free molecules together, and followed each saddle down on both sides. Isomers of one complex are taken to interconvert freely.", "structures": "The lowest few forms of each molecule and the lowest path's saddles were relaxed in ωB97X-D3(BJ), in def2-TZVP with def2-SVP on C and H. So were that path's intermediates, and the reactants' complex and the deepest one where the potential binds them by over 34 kJ/mol, in one whole spin. That functional also gave the harmonic vibrations (by finite differences), the dipoles, the Mayer bond orders and the Hirshfeld charges, whose free atoms are spherical, spin-restricted Hartree–Fock ones.", "energies": "Single points on those structures in def2-TZVPD, with no counterpoise correction. ωB97M-V is the main method, and each molecule has the spin that is lowest in it. Open shells are unrestricted, and so is a singlet saddle, pair's complex or molecule with a partly filled d shell, where ωB97X-D3(BJ) finds that lower. Those states were tested for stability only in that functional, from which the others start. The d⁰ molecules of Cr, Ru and Os were tested too, unless a doubt says otherwise, but are taken as open shells only where all four functionals prefer that by 8 kJ/mol or more, since exact exchange favours it. Other singlet molecules are restricted and untested. r²SCAN has no exact exchange, and usually puts barriers too low. Spin–orbit coupling is left out, but for the levels of free O, OH and halogen atoms, which are from separate first-order PBE0 runs in our DFT code.", "CCSD(T)": "On restricted Hartree–Fock orbitals with a frozen core, in def2-TZVPP, plus MP2's change on going to def2-QZVPP. It isn't extrapolated to a complete basis. Transition metals' outer s and p shells, and the d shells of Ga to Br and In to I, are correlated in these valence bases with no counterpoise correction, which overbinds their saddles and complexes (by up to 26 kJ/mol, or 39%, in a few tests in MP2).", "thermal_terms": "Ideal gases at 1 bar, of rigid rotors with unscaled harmonic vibrations, each in one conformer. The entropy of modes under about 100 cm⁻¹ is damped by Grimme's formula. All the methods share these terms.", "rates": "Transition-state theory from the free reactants over each saddle, with Eckart's tunnelling. That is in series with their meeting, as hard spheres 5 Å across, and with the products' parting, by detailed balance with such a meeting (or for a single product, with its falling apart at kT/h). They're forward rates, in the limit of high pressure, with any complex in a steady state. An error of 10 kJ/mol changes one eightfold at 300 °C. The shared entropies' error can be tenfold too, and isn't in the spread."}, "known_errors": ["Against measurements on small molecules, ωB97M-V missed three of our five marks. Its reaction enthalpies are off by 7 kJ/mol on average (8%) in 27 cases with no transition metal, which passed, and by 20 (24%) in 14 with one, which missed. Its 16 rates of abstraction are off threefold on average, which passed. Its 12 other rates are off twentyfold, and their changes between like cases by 106%, which missed. The worst are its only two of transition metals: Ti(NMe2)4 with NH3 is ten million times too slow, for no known reason, and Fe(CO)4 with H2, which changes spin, 20,000 times too fast. Its 20 activation energies are off by 7 kJ/mol (42%), which missed. In that order CCSD(T), which lacks that Ti case, is off by 6%, 16%, elevenfold, eightfold and 21%. Four more cases have no calculated rate. Nearly all the rates are of silanes and germanes, and none is of Mo, W, Ru, Rh or Ir, nor of an exchange between centres, a silylation, an addition to an oxo or a transfer of O.", "In 47 random cases with a rate, most of them small, a separate search from other random starts gave one over ten times higher in 1 (2%), by 300,000 times, and over ten times lower in 2.", "DFT refines only the potential's lowest saddle for a stage, unless that fails. "], "molecules": {"BCl3": {"spin": "singlet", "reacting_bonds": ["B–Cl 1.74 Å, order 1.33"], "charges_e": ["B +0.16"], "dipole_D": 0.0, "symmetry_number": 6}, "H": {"spin": "doublet", "dipole_D": 0.0, "symmetry_number": 1}, "BCl2": {"spin": "doublet", "dipole_D": 0.28, "symmetry_number": 2}, "HCl": {"spin": "singlet", "reacting_bonds": ["H–Cl 1.28 Å, order 0.99"], "dipole_D": 1.26, "symmetry_number": 1}}, "reaction_enthalpy_at_298_K_kJ_mol": {"ωB97M-V": 73.7, "PW6B95-D3(BJ)": 65.2, "PBE0-D3(BJ)": 67.5, "r²SCAN-D4": 55.7, "CCSD(T)": 61.5, "range": "18.0 kJ/mol, 28% of their mean size", "signs": "agree"}, "of_which_zero_point_kJ_mol": 9.4, "reaction_entropy_at_298_K_J_mol_K": 53.0, "ωB97M-V_reaction_free_energy_at_1_bar_kJ_mol": {"100 °C": 54.0, "200 °C": 49.0, "300 °C": 44.3, "400 °C": 39.8}, "paths": [{"whole_spin": "doublet", "tries": 64, "path": "The lowest found. A lower one may exist.", "stages": [{"no_barrier": "On the potential the free products can fall together into the reactants' complex with no barrier. ωB97X-D3(BJ) single points at 13 places on that approach, from +0 to -74 kJ/mol over those molecules in their lowest spins, show none over 4 kJ/mol, though one between two of them wouldn't show, and that functional and basis tend to bind more than ωB97M-V does."}]}], "rates": {"no_saddle": "The methods enter only by the reaction's free energy, so their agreement says nothing of the rate's error.", "°C": [100, 200, 300, 400], "log10_rate_constant_cm3_per_molecule_and_s": {"ωB97M-V": [-16.9, -14.7, -13.3, -12.3], "PW6B95-D3(BJ)": [-15.7, -13.8, -12.5, -11.7], "PBE0-D3(BJ)": [-16.0, -14.0, -12.7, -11.8], "r²SCAN-D4": [-14.4, -12.7, -11.7, -10.9], "CCSD(T)": [-15.2, -13.4, -12.2, -11.4], "range": [2.5, 2.0, 1.6, 1.4]}, "ωB97M-V_log10_chance_per_collision": [-8.3, -6.1, -4.7, -3.8], "ωB97M-V_limited_at_300_°C_by": "the products' parting, so this is only a ceiling, and the need to line up can make the real rate far lower"}, "run_times": ["search over shapes, conformers and spins, with the learned potential OrbMol-v2, 3 runs (2 to 4 atoms): 10 to 11 s each on 4 vCPUs (AMD EPYC).", "ωB97X-D3(BJ) relaxations and vibrations, and single points in four functionals, in PySCF, 4 runs (1 to 4 atoms): 3 to 66 s each on 4 vCPUs (AMD EPYC).", "search for a reaction's path, with the learned potential OrbMol-v2 (5 atoms): 96 s on 16 vCPUs (AMD EPYC).", "ωB97X-D3(BJ) single points along a path, in PySCF (5 atoms): 174 s on 4 vCPUs (AMD EPYC).", "CCSD(T) in a triple-zeta basis, and MP2 in that and a quadruple-zeta one, in PySCF, 4 runs (1 to 4 atoms): 2 to 81 s each on 4 vCPUs (AMD EPYC)."]}